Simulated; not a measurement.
{"series": "The cleavage of fcc Cu, with P on Cu sites, 1 in 4 cells", "what_changes": "the plane", "about": "These values are gathered from the members' own records, and the series may have further members that aren't given here. A pair of members is compared in the methods that have both. The methods disagree on it if two put it in opposite orders, each by more than any stated margin, and it's otherwise too close to tell if one is within that margin. Signs are counted likewise. A percentage is null where the mean size is within the margin. Agreement between methods doesn't show that they're right.", "quantities": [{"quantity": "the change in the relaxed work of separation, in eV for each guest", "methods_and_checks": ["The work of separation is the energy to part the crystal at a cut, per unit area, and so is the sum of the two new faces' energies. The rigid one moves the two sides apart with no atom relaxed, and the traction is its slope with the opening. The relaxed work's change for each guest is the guest's energy on the new face less that in the crystal, which is the segregation energy in Rice and Wang's theory of embrittlement. A negative one weakens the crystal. The number of guests is fixed, as in a fast fracture, and every cell is neutral. r²SCAN relaxed a member in VASP 6.6.1 (a patched build), and any other functional is a single point on its structures, strained to its own lattice but for HSE06 and r²SCAN+rVV10. On the cases calculated so far, the main method missed its check against published measurements, most of them taken from abstracts or at second hand: against solutes' measured enthalpies of segregation to elements' surfaces, the sign was right in 63 of 69. The size was off by 85% (0.33 eV) at the median of 30, and typically 1.7 times the measured one, and the order was right in 87% of the pairs whose measurements differ by over 30%."], "members": [{"member": "(1 1 1)", "r2SCAN": -0.96, "PBEsol": -0.84, "RPBE": -0.73, "r2SCAN+rVV10": -0.96}, {"member": "(1 0 0)", "r2SCAN": -0.87, "PBEsol": -0.74, "RPBE": -0.67, "r2SCAN+rVV10": -0.89}], "agreement": {"margin": 0.03, "all methods": {"on_each_member's_sign": {"agree": 2, "disagree": 0}, "on_each_pair's_order": {"agree": 1, "disagree": 0}}, "PBEsol against r2SCAN": {"on_each_member's_sign": {"agree": 2, "disagree": 0}, "on_each_pair's_order": {"agree": 1, "disagree": 0}, "mean_difference": 0.125, "mean_absolute_difference_as_percent_of_the_mean_size": 13.7, "mean_absolute_difference_in_changes_between_members_as_percent_of_their_mean_size": 11.1}, "RPBE against r2SCAN": {"on_each_member's_sign": {"agree": 2, "disagree": 0}, "on_each_pair's_order": {"agree": 1, "disagree": 0}, "mean_difference": 0.215, "mean_absolute_difference_as_percent_of_the_mean_size": 23.5, "mean_absolute_difference_in_changes_between_members_as_percent_of_their_mean_size": 33.3}, "r2SCAN+rVV10 against r2SCAN": {"on_each_member's_sign": {"agree": 2, "disagree": 0}, "on_each_pair's_order": {"agree": 1, "disagree": 0}, "mean_difference": -0.01, "mean_absolute_difference_as_percent_of_the_mean_size": 1.1, "mean_absolute_difference_in_changes_between_members_as_percent_of_their_mean_size": 22.2}}}, {"quantity": "the change in the peak of the rigid traction, in per cent", "methods_and_checks": ["The work of separation is the energy to part the crystal at a cut, per unit area, and so is the sum of the two new faces' energies. The rigid one moves the two sides apart with no atom relaxed, and the traction is its slope with the opening. The relaxed work's change for each guest is the guest's energy on the new face less that in the crystal, which is the segregation energy in Rice and Wang's theory of embrittlement. A negative one weakens the crystal. The number of guests is fixed, as in a fast fracture, and every cell is neutral. r²SCAN relaxed a member in VASP 6.6.1 (a patched build), and any other functional is a single point on its structures, strained to its own lattice but for HSE06 and r²SCAN+rVV10. On the cases calculated so far, the main method missed its check against published measurements, most of them taken from abstracts or at second hand: against solutes' measured enthalpies of segregation to elements' surfaces, the sign was right in 63 of 69. The size was off by 85% (0.33 eV) at the median of 30, and typically 1.7 times the measured one, and the order was right in 87% of the pairs whose measurements differ by over 30%."], "members": [{"member": "(1 1 1)", "r2SCAN": -18.9, "PBEsol": -14.9, "RPBE": -16.3, "r2SCAN+rVV10": -17.8}, {"member": "(1 0 0)", "r2SCAN": -14.2, "PBEsol": -11.6, "RPBE": -12.6, "r2SCAN+rVV10": -13.1}], "agreement": {"margin": 1.0, "all methods": {"on_each_member's_sign": {"agree": 2, "disagree": 0}, "on_each_pair's_order": {"agree": 1, "disagree": 0}}, "PBEsol against r2SCAN": {"on_each_member's_sign": {"agree": 2, "disagree": 0}, "on_each_pair's_order": {"agree": 1, "disagree": 0}, "mean_difference": 3.3, "mean_absolute_difference_as_percent_of_the_mean_size": 19.9, "mean_absolute_difference_in_changes_between_members_as_percent_of_their_mean_size": 29.8}, "RPBE against r2SCAN": {"on_each_member's_sign": {"agree": 2, "disagree": 0}, "on_each_pair's_order": {"agree": 1, "disagree": 0}, "mean_difference": 2.1, "mean_absolute_difference_as_percent_of_the_mean_size": 12.7, "mean_absolute_difference_in_changes_between_members_as_percent_of_their_mean_size": 21.3}, "r2SCAN+rVV10 against r2SCAN": {"on_each_member's_sign": {"agree": 2, "disagree": 0}, "on_each_pair's_order": {"agree": 1, "disagree": 0}, "mean_difference": 1.1, "mean_absolute_difference_as_percent_of_the_mean_size": 6.6, "mean_absolute_difference_in_changes_between_members_as_percent_of_their_mean_size": 0.0}}}]}